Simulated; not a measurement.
{"property": "segregation of a dopant, solute or vacancy to a planar fault", "host": "RuAl", "host_structure": "B2", "fault": "top of the slip by [0 0 1] on (1 1 0)", "guest": "Sc on a site of Ru", "series": ["Guests on sites of Ru at the top of the slip by [0 0 1] on (1 1 0) in B2 RuAl"], "definition": "A segregation energy is that of the cell with the guest at a site, less that with it at the reference, 9.5 Å from the fault's middle. A negative one means that the fault binds the guest. The crystal has slipped by 0.50 of the vector, where its energy is highest, so a negative one lowers the barrier to slip.", "method": "r²SCAN, with plane waves and PAW, in a fixed periodic cell of 120 sites, in which the faults lie 21 Å apart and the guest 8.4 Å from its images. The learned potential PET-MAD, which knows no charge, relaxed 15 starts, with the guest or its neighbours pushed off each site. r²SCAN relaxed every atom, from each ideal site, keeping each start's symmetry, with each atomic plane's centre held sideways. The plane waves faded out smoothly about a cutoff of 450 eV, with Gaussian smearing of 0.2 eV, and energies are taken to zero width. It was relaxed on 3×3×1 k-points, and its energy is on 9×8×3. The DFT code's search for lower electronic states ran on each final structure, on the coarser mesh, and included magnetic ones. PBEsol and RPBE repeated the main sites as single points on r²SCAN's structures, at 360 and 360 eV. The structures were scaled by 0.998 for PBEsol and 1.013 for RPBE, which brings the pure host to that functional's own volume. There is no spin–orbit coupling, and no vibration or temperature. Neighbours are listed out to 3.15 Å, or to 1.22 times the nearest one's distance if that is more.", "known_errors": "These segregation energies haven't been checked against measurements. Wider or longer cells, or denser k-meshes, moved the energies of ten substitutional solutes in nonmagnetic elemental metals by 0.005 eV (5%) on average, and at most by 0.02. Larger cells weren't tried in compounds. A search with three times the starts and no symmetry changed one of 13 cases drawn at random, none of them an interstitial, by over 0.01 eV. That was Ni in TiN, by 0.06, which can leave its site in several directions. A metal's expansion is an estimate, corrected by the finer mesh's stress and a guessed stiffness, and can differ by 0.05 Å from its relaxed structure's.", "doubts": ["Some of these results are doubtful; see the notes after them."], "segregation_energy_on_the_site_nearest_the_fault's_middle_eV": {"r2SCAN": -0.507, "PBEsol": -0.695, "RPBE": -0.609}, "agreement": "The methods agree on the sign. They span 0.188, or 31% of their mean size.", "sites": [{"height_ang": -0.91, "segregation_energy_eV": {"r2SCAN": -0.507, "PBEsol": -0.695, "RPBE": -0.609}, "r2SCAN": {"without_the_guest": {"neighbours_ang": "1 Al at 2.441, 4 Al at 2.602, 2 Al at 2.675, 2 Ru at 2.983, 2 Ru at 3.102", "bader_charge_e": -1.7, "moment_muB": 0.39}, "neighbours_ang": "1 Al at 2.592, 4 Al at 2.775, 2 Al at 2.845, 2 Ru at 2.939, 2 Ru at 3.075", "move_off_the_site_ang": 0.07, "bader_charge_e": 1.46, "moment_muB": -0.01, "segregation_on_the_coarser_mesh_eV": -0.464}}, {"height_ang": -3.19, "segregation_energy_eV": {"r2SCAN": 0.445, "PBEsol": 0.288, "RPBE": 0.315}, "r2SCAN": {"without_the_guest": {"neighbours_ang": "2 Al at 2.470, 6 Al at 2.583, 2 Ru at 2.954, 2 Ru at 2.983, 2 Ru at 3.102", "bader_charge_e": -2.39, "moment_muB": 0.03}, "neighbours_ang": "2 Al at 2.713, 2 Al at 2.721, 4 Al at 2.743, 2 Ru at 2.749, 1 Ru at 2.889, 1 Ru at 2.906, 2 Ru at 3.131", "move_off_the_site_ang": 0.13, "bader_charge_e": 1.38, "moment_muB": -0.01, "segregation_on_the_coarser_mesh_eV": 0.45}}, {"height_ang": -5.26, "segregation_energy_eV": {"r2SCAN": -0.069}, "r2SCAN": {"without_the_guest": {"neighbours_ang": "6 Al at 2.585, 2 Al at 2.595, 2 Ru at 2.954, 2 Ru at 2.983, 2 Ru at 3.007", "bader_charge_e": -2.11, "moment_muB": -0.01}, "neighbours_ang": "4 Al at 2.768, 2 Al at 2.788, 2 Al at 2.794, 2 Ru at 2.838, 2 Ru at 2.845, 2 Ru at 2.931", "move_off_the_site_ang": 0.01, "bader_charge_e": 1.42, "moment_muB": -0.0, "segregation_on_the_coarser_mesh_eV": -0.084}}, {"height_ang": -7.4, "segregation_energy_eV": {"r2SCAN": 0.053}, "r2SCAN": {"without_the_guest": {"neighbours_ang": "4 Al at 2.580, 4 Al at 2.584, 2 Ru at 2.969, 2 Ru at 2.983, 2 Ru at 3.007", "bader_charge_e": -2.14, "moment_muB": -0.01}, "neighbours_ang": "6 Al at 2.768, 2 Al at 2.777, 2 Ru at 2.837, 2 Ru at 2.867, 2 Ru at 2.930", "move_off_the_site_ang": 0.01, "bader_charge_e": 1.41, "moment_muB": 0.02, "segregation_on_the_coarser_mesh_eV": 0.022}}, {"height_ang": -9.49, "role": "the reference", "stands_at_eV": 0.0, "r2SCAN": {"without_the_guest": {"neighbours_ang": "6 Al at 2.583, 2 Al at 2.592, 2 Ru at 2.969, 2 Ru at 2.983, 2 Ru at 2.992", "bader_charge_e": -2.1, "moment_muB": 0.01}, "neighbours_ang": "4 Al at 2.763, 4 Al at 2.779, 2 Ru at 2.846, 2 Ru at 2.861, 2 Ru at 2.923", "move_off_the_site_ang": 0.02, "bader_charge_e": 1.42, "moment_muB": 0.01}}], "clean_fault_r2SCAN": {"energy_mJ_per_m2": 1130, "expansion_along_the_normal_ang": 0.31, "volume_for_each_site_ang3": 13.47}, "perfect_crystal_r2SCAN": {"space_group": "Pm-3m (221)", "unstrained_cell_to_which_the_indices_refer": {"a_ang": 2.983, "b_ang": 2.983, "c_ang": 2.983, "alpha": 90.0, "beta": 90.0, "gamma": 90.0}, "bulk_modulus_at_fixed_shape_and_sites_GPa": 220}, "structures_r2SCAN": {"about": "The atoms are those nearest the guest, in Å from it, with z along the fault's normal.", "cell_ang": [[0.0, 8.438, 0.0], [-8.95, 0.0, 0.0], [-1.492, 0.0, 21.407]], "at_a_height_of_-0.91_ang": ["Sc 0.000 0.000 0.000", "Al -0.003 0.000 2.592", "Al 1.599 -2.236 -0.367", "Al 1.599 2.236 -0.367", "Al -1.602 -2.236 -0.368", "Al -1.602 2.236 -0.368", "Al 1.567 0.000 -2.373", "Al -1.570 0.000 -2.373", "Ru 2.937 0.000 -0.063", "Ru -2.940 0.000 -0.064", "Ru -0.001 -2.062 -2.281", "Ru -0.001 2.062 -2.281", "Ru -1.523 -2.072 2.087", "Ru -1.523 2.072 2.087", "Ru 1.523 -2.073 2.087", "Ru 1.523 2.073 2.087", "Al 2.992 0.000 2.390", "Al -2.993 0.000 2.389", "Ru -0.001 4.219 -0.078", "Ru 2.987 -2.113 -2.362", "Ru 2.987 2.113 -2.362", "Ru -2.988 -2.114 -2.365", "Ru -2.988 2.114 -2.365", "Ru -0.002 0.000 -4.407", "Ru 1.527 0.000 4.422", "Ru -1.529 0.000 4.423"], "at_the_reference": ["Sc 0.000 0.000 0.000", "Al 1.591 -2.258 -0.040", "Al 1.591 2.258 -0.040", "Al -1.591 -2.259 -0.040", "Al -1.591 2.259 -0.040", "Al 1.597 0.000 2.273", "Al -1.597 0.000 2.274", "Al 1.586 0.000 -2.283", "Al -1.586 0.000 -2.283", "Ru -2.846 0.000 -0.017", "Ru 2.847 0.000 -0.017", "Ru 0.000 -2.035 2.011", "Ru 0.000 2.035 2.011", "Ru 0.000 -2.048 -2.086", "Ru 0.000 2.048 -2.086", "Ru 2.989 -2.112 2.078", "Ru 2.989 2.112 2.078", "Ru -2.989 -2.113 2.078", "Ru -2.989 2.113 2.078", "Ru 0.000 4.219 -0.016", "Ru 0.000 0.000 4.242", "Ru 2.990 -2.111 -2.155", "Ru 2.990 2.111 -2.155", "Ru -2.990 -2.112 -2.155", "Ru -2.990 2.112 -2.155", "Ru -0.001 0.000 -4.257"]}, "notes_on_the_results": {"doubts": ["The two farthest sites differ by 0.053 eV, or 10% of the largest energy near the fault, so the reference is that uncertain.", "r²SCAN gave the host's atoms moments of up to 0.39 μB, though it isn't a magnet, and magnetised the fault even without a guest. It tends to overstate metals' magnetism.", "This is the straight path's top. Without a guest, a path that relaxes sideways is 9% lower in r²SCAN."]}, "run_times": ["r²SCAN relaxation of the perfect crystal, in the DFT code (2 atoms): 15 s on 8 vCPUs (AMD EPYC).", "r²SCAN single points of the perfect crystal, in the DFT code (20 atoms): 61 s on 8 vCPUs (AMD EPYC).", "r²SCAN relaxations and single points along a slip, in the DFT code (20 atoms): 681 s on 16 vCPUs (AMD EPYC).", "a search of a guest's sites and forms on the learned potential PET-MAD (120 atoms): 35 s on 16 vCPUs (Intel Xeon).", "r²SCAN runs of the wide cell without a guest, in the DFT code, 2 runs (120 atoms): 181 to 501 s each on 16 vCPUs (Intel Xeon, Intel Xeon 6975P-C).", "r²SCAN relaxation and single point of a guest at one site, in the DFT code, 5 runs (120 atoms): 1,652 to 2,876 s each on 32 vCPUs (AMD EPYC, Intel Xeon).", "PBEsol search for the perfect crystal's volume, in the DFT code (2 atoms): 6 s on 8 vCPUs (AMD EPYC).", "PBEsol single points on r²SCAN's structures, in the DFT code, 3 runs (120 atoms): 27 s each on one H100.", "RPBE search for the perfect crystal's volume, in the DFT code (2 atoms): 9 s on 8 vCPUs (AMD EPYC).", "RPBE single points on r²SCAN's structures, in the DFT code, 3 runs (120 atoms): 28 to 30 s each on one H100."]}